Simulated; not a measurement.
{"series": "Adsorption of the compounds MF6 on GaN(0001), with NH₂ on three in four of the top Ga atoms and NH₃ on the rest", "what_changes": "the central atom M", "about": "These values are gathered from the members' own records, and the series may have further members that aren't given here. A pair of members is compared in the methods that have both. The methods disagree on it if two put it in opposite orders, each by more than any stated margin, and it's otherwise too close to tell if one is within that margin. Signs are counted likewise. A percentage is null where the mean size is within the margin. Agreement between methods doesn't show that they're right.", "quantities": [{"quantity": "adsorption energy, in eV", "methods_and_checks": ["Plane-wave PAW DFT, with one adsorbate in a periodic slab's cell. A learned potential proposed the poses, r²SCAN+rVV10 relaxed the best, and the other functionals took its lowest structure, which they relaxed again on metals and left as it was elsewhere, so another form may be lower in them. Each value is for the lowest structure found in which the adsorbate stays whole, counted from the clean slab and the free adsorbate, and is negative for binding. A member that reacted in every start, or in effect in its lowest structure, is missing. Reactions weren't searched for and no barrier was calculated, so a member with no remark on a lower product may be only metastable too. Members can also differ in their cell, as each one's coverage shows, and unlike surfaces in their slab's thickness and in how fully they're ended."], "members": [{"member": "SF6", "note": "1.0 per nm²; no bond to the surface; its class is unchecked against measurements", "r²SCAN+rVV10": -0.25, "rev-vdW-DF2": -0.17, "RPBE-D3": -0.18, "HSE06-D3": -0.2, "ωB97M-V": -0.24}, {"member": "MoF6", "note": "1.0 per nm²; no bond to the surface; its class is unchecked against measurements; its own record has a doubt", "r²SCAN+rVV10": -0.48, "rev-vdW-DF2": -0.42, "RPBE-D3": -0.51, "HSE06-D3": -0.28}, {"member": "WF6", "note": "1.0 per nm²; no bond to the surface; its class is unchecked against measurements; its own record has a doubt", "r²SCAN+rVV10": -0.33, "rev-vdW-DF2": -0.23, "RPBE-D3": -0.3, "HSE06-D3": -0.34}], "agreement": {"margin": 0.05, "all methods": {"on_each_member's_sign": {"agree": 3, "disagree": 0}, "on_each_pair's_order": {"agree": 2, "disagree": 1}}, "rev-vdW-DF2 against r²SCAN+rVV10": {"on_each_member's_sign": {"agree": 3, "disagree": 0}, "on_each_pair's_order": {"agree": 3, "disagree": 0}, "mean_difference": 0.08, "mean_absolute_difference_as_percent_of_the_mean_size": 22.6, "mean_absolute_difference_in_changes_between_members_as_percent_of_their_mean_size": 17.4}, "RPBE-D3 against r²SCAN+rVV10": {"on_each_member's_sign": {"agree": 3, "disagree": 0}, "on_each_pair's_order": {"agree": 3, "disagree": 0}, "mean_difference": 0.0233, "mean_absolute_difference_as_percent_of_the_mean_size": 12.3, "mean_absolute_difference_in_changes_between_members_as_percent_of_their_mean_size": 43.5}, "HSE06-D3 against r²SCAN+rVV10": {"on_each_member's_sign": {"agree": 3, "disagree": 0}, "on_each_pair's_order": {"agree": 2, "disagree": 1}, "mean_difference": 0.08, "mean_absolute_difference_as_percent_of_the_mean_size": 24.5, "mean_absolute_difference_in_changes_between_members_as_percent_of_their_mean_size": 91.3}}}]}